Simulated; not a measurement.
{"material": "I4/mmm Bi₂O₂Se(103) on Amm2 BaTiO₃(010)", "family": "junctions of semiconductors and insulators", "design": {"substrate": "BaTiO3 Amm2", "film": "Bi2O2Se", "fit": 1}, "method": "One abrupt interface between two stoichiometric slabs in vacuum, at 0 K, with the film strained to the substrate. Indices are on the axes of each space group's standard setting. Each crystal was relaxed beforehand in r²SCAN+rVV10 in VASP. The learned potential PET-MAD ranked its faces and endings, and with D3 chose the arrangement, and but for magnetic metals and some other magnets set the film's thinning and inner displacements and each slab's far face, which DFT holds as they are. r²SCAN+rVV10 in our DFT code (PAW, 480 eV, dipole correction) relaxed up to 6 Å on each side of the interface, and the same atoms of each slab alone, for up to three pairs of endings. The values are those of the pair with the highest work of separation less the cost of its two cuts, which is the potential's less what the bare slabs gain in DFT. Band edges are those of the unstrained bulk crystals in HSE06, plus any spin–orbit shift, lined up by the atoms' potentials in each slab's middle, and followed to the interface along any field there. The spin–orbit shifts of Bi₂O₂Se are HSE06's own, on that build. They're how far the whole zone's edges move, against the mean potential, when the coupling is turned on. The spin–orbit shifts of BaTiO₃ are from r²SCAN in VASP.", "check_against_measurements": {"summary": "The valence offsets were compared with published measurements on 103 pairs, whatever face was measured, and the conduction offsets on 40, many of them derived from measured gaps. They were 0.91 and 0.93 eV off (root mean square). Half of the valence offsets were within 0.38 eV, but 19 missed by over 1 eV, and the worst by 3.9 eV. Sorted afterwards, those with a face that is said to be made neutral by a partly filled plane, or with a warning of a field, did no better than predicting no change, and those with a gap of over 6 eV were about 1.2 eV off. The work and the dipole are unchecked. About a fifth of the library was added after this comparison: most of its magnets, ordered alloys and semimetals, every crystal of over 24 atoms, and those with Pr, Nd or a noble gas.", "properties": {"valence offset": {"bar": "missed, with a mean error in a change of 0.92 eV, against a bar of 0.35 and 1.76 for predicting no change", "least_change_taken_as_resolved": "0.95 eV"}, "conduction offset": {"bar": "missed, with a mean error in a change of 0.70 eV, against a bar of 0.35 and 1.42 for predicting no change", "least_change_taken_as_resolved": "0.95 eV"}}}, "known_limit": "Our DFT code often warns that a k-mesh, which is shifted off Γ, lacks the crystal's symmetry. For 107 bulk crystals with that warning, the HSE06 gaps were within 0.1 eV of VASP's. Its effect on the slabs is untested.", "warnings": ["Nothing tests how far the two crystals would react in time, or whether this interface could be grown. Other faces, endings or oxygen contents can give very different values."], "caution": "Some of these results are doubtful; see the notes after them.", "substrate": {"formula": "BaTiO3", "space_group": "Amm2", "lattice_lengths_A": [3.972, 5.668, 5.683], "face": "(010)", "cells_in_the_ending": 1, "outer_planes_before_relaxing": "O, BaTiO at 1.4 Å, O₂ at 2.8 Å (the cut goes through a plane of O₂, and leaves it partly filled, with O)", "on_the_relaxed_bare_face": "each element's outermost atom lies at a depth of 0.0 Å for O, 1.1 Å for Ba and 1.2 Å for Ti", "hse06_gap_eV": 3.52, "r2scan_rvv10_gap_without_spin_orbit_coupling_eV": 2.44, "spin_orbit_coupling_included": true, "bare_ionisation_energy_eV": 6.99, "bare_electron_affinity_eV": 3.48}, "film": {"formula": "Bi2O2Se", "space_group": "I4/mmm", "lattice_lengths_A": [3.884, 3.884, 12.224], "face": "(103)", "cells_in_the_ending": 1, "outer_planes_before_relaxing": "O, BiSe at 0.6 Å, Bi at 0.9 Å, O at 1.4 Å", "on_the_relaxed_bare_face": "each element's outermost atom lies at a depth of 0.0 Å for O, 0.5 Å for Bi and 0.8 Å for Se", "note": "The lattice lengths are the unstrained crystal's, and the bare levels the strained film's.", "hse06_gap_eV": 0.86, "r2scan_rvv10_gap_without_spin_orbit_coupling_eV": 0.85, "spin_orbit_coupling_included": true, "bare_ionisation_energy_eV": 5.46, "bare_electron_affinity_eV": 4.6}, "fit": "2 cells of Bi₂O₂Se(103) on 3 of BaTiO₃(010), with [010] along [100], in 67.7 Å² and 185 atoms; the film is strained by +2.2% and +0.9% in the plane and −1.4% along its normal", "values": {"valence_offset_eV": 1.71, "conduction_offset_eV": -0.95, "work_of_separation_J_per_m2": 1.15, "shortest_distance_across_A": 1.85, "interface_dipole_eV": 0.17, "alignment": "straddling (type I), with the lower conduction edge in Bi₂O₂Se and the higher valence edge in Bi₂O₂Se"}, "standard_errors": {}, "definitions": {"valence_offset_eV": "The film's valence edge less the substrate's.", "conduction_offset_eV": "The film's conduction edge less the substrate's.", "work_of_separation_J_per_m2": "The energy to part the interface into two relaxed slabs, with the film still strained.", "shortest_distance_across_A": "The shortest distance between an atom of the substrate and one of the film.", "interface_dipole_eV": "How far joining raises the film's levels against the substrate's, from where a common vacuum level puts them."}, "search": ["the learned potential PET-MAD, with D3's dispersion, relaxed 32 placings, and has a work of separation of 1.18 J/m² for this one", "BaTiO₃ ends, before relaxing and in one cell of its face, in O, BaTiO at 1.4 Å, O₂ at 2.8 Å (the cut goes through a plane of O₂, and leaves it partly filled, with O)", "Bi₂O₂Se ends, before relaxing and in one cell of its face, in O, BiSe at 0.6 Å, Bi at 0.9 Å, O at 1.4 Å"], "other_endings": [], "bonding": "shortest distance across 1.85 Å (O–Ti, the film's atom first); contacts within 1.17 times their covalent radii and 0.7 Å of both atoms' shortest: O–Ti 1.5 per nm² at 1.85 Å, Bi–O 4.4 per nm² at 2.16–2.41 Å, O–Ba 1.5 per nm² at 2.75 Å, Se–Ba 3.0 per nm² at 3.32–3.63 Å", "structure": {"cell_A": [[3.972, 0.0, 0.0], [0.0, 17.05, 0.0], [0.0, 0.0, 56.0]], "symbols": "O Ba Ti O O O Ba Ti O O O Ba Ti O O O Ba Ti O O O Ba Ti O O O Ba Ti O O O Ba Ti O O O Ba Ti O O O Ba Ti O O O Ba Ti O O O Ba Ti O O O Ba Ti O O O Ba Ti O O O Ba Ti O O O Ba Ti O O O Ba Ti O O O Ba Ti O O O Ba Ti O O O Ba Ti O O O Ba Ti O O O Ba Ti O O O Bi Se Bi O O Bi Se Bi O O Bi Se Bi O O Bi Se Bi O O Bi Se Bi O O Bi Se Bi O O Bi Se Bi O O Bi Se Bi O O Bi Se Bi O O Bi Se Bi O O Bi Se Bi O O Bi Se Bi O O Bi Se Bi O O Bi Se Bi O O Bi Se Bi O O Bi Se Bi O", "substrate_atoms": 105, "positions_from_the_learned_potential_A": [[1.98, 1.42, 7.09], [0.0, 0.01, 8.15], [2.0, 2.63, 8.33], [3.97, 3.01, 8.25], [1.99, 1.51, 9.75], [1.98, 4.43, 9.64], [0.0, 2.85, 11.13], [1.99, 5.6, 11.08], [3.97, 0.06, 11.08], [1.99, 4.35, 12.5], [1.99, 1.51, 12.54], [0.0, 0.01, 13.94], [1.99, 2.78, 13.94], [0.0, 2.92, 13.94], [1.99, 1.51, 15.33], [1.99, 4.35, 15.38], [0.0, 2.85, 16.77], [1.99, 5.62, 16.77], [0.0, 0.08, 16.77], [1.99, 4.35, 18.17], [1.99, 1.51, 18.21], [0.0, 0.01, 19.61], [1.99, 2.78, 19.61], [0.0, 2.92, 19.61], [2.0, 1.45, 21.02], [2.0, 4.27, 21.03], [3.96, 2.93, 22.37], [1.93, 5.73, 22.49], [0.05, 0.06, 22.47], [2.04, 4.37, 23.92], [2.01, 1.48, 23.85], [0.02, 0.11, 25.47], [1.93, 2.78, 25.09], [0.08, 3.01, 25.18], [2.11, 1.72, 26.59], [1.98, 7.1, 7.09], [0.0, 5.69, 8.15], [2.0, 8.31, 8.33], [3.97, 8.7, 8.25], [1.99, 7.2, 9.75], [1.98, 10.12, 9.64], [0.0, 8.54, 11.13], [1.99, 11.28, 11.08], [3.97, 5.75, 11.08], [1.99, 10.04, 12.5], [1.99, 7.2, 12.54], [0.0, 5.69, 13.94], [1.99, 8.47, 13.94], [0.0, 8.6, 13.94], [1.99, 7.2, 15.33], [1.99, 10.04, 15.38], [0.0, 8.53, 16.77], [1.99, 11.31, 16.77], [0.0, 5.76, 16.77], [1.99, 10.04, 18.17], [1.99, 7.2, 18.21], [0.0, 5.69, 19.61], [1.99, 8.47, 19.61], [0.0, 8.6, 19.61], [2.0, 7.17, 20.98], [1.98, 10.05, 21.05], [3.96, 8.55, 22.45], [1.96, 11.3, 22.49], [0.05, 5.71, 22.42], [1.99, 10.03, 23.81], [2.01, 7.1, 23.76], [3.97, 5.77, 25.29], [1.88, 8.53, 25.39], [0.04, 8.55, 25.14], [1.96, 7.07, 26.5], [1.98, 12.78, 7.09], [0.0, 11.37, 8.15], [2.0, 13.99, 8.33], [3.97, 14.38, 8.25], [1.99, 12.88, 9.75], [1.98, 15.8, 9.64], [0.0, 14.22, 11.13], [1.99, 16.97, 11.08], [3.97, 11.43, 11.08], [1.99, 15.72, 12.5], [1.99, 12.88, 12.54], [0.0, 11.37, 13.94], [1.99, 14.15, 13.94], [0.0, 14.29, 13.94], [1.99, 12.88, 15.33], [1.99, 15.72, 15.38], [0.0, 14.22, 16.77], [1.99, 16.99, 16.77], [0.0, 11.44, 16.77], [1.99, 15.72, 18.17], [1.99, 12.88, 18.21], [0.0, 11.37, 19.61], [1.99, 14.15, 19.61], [0.0, 14.29, 19.61], [1.99, 12.93, 21.01], [2.0, 15.73, 21.08], [3.97, 14.18, 22.45], [1.9, 0.0, 22.37], [0.0, 11.46, 22.45], [2.0, 15.73, 23.91], [1.95, 12.82, 24.02], [3.95, 11.34, 25.3], [2.05, 14.41, 25.18], [3.92, 14.2, 25.3], [1.91, 15.4, 26.75], [2.23, 14.69, 48.91], [2.22, 16.85, 48.39], [0.36, 2.4, 48.1], [3.94, 13.79, 48.05], [0.27, 16.01, 47.6], [2.3, 0.18, 46.2], [2.29, 2.45, 45.84], [2.48, 13.73, 45.57], [0.28, 16.42, 45.26], [0.34, 1.54, 44.81], [2.34, 2.93, 43.44], [0.36, 13.69, 42.94], [2.34, 16.42, 42.77], [0.36, 2.02, 42.58], [0.36, 4.29, 42.08], [0.36, 14.16, 40.67], [0.36, 16.4, 40.17], [2.34, 2.08, 39.99], [2.34, 13.25, 39.81], [2.34, 15.52, 39.31], [0.36, 16.86, 37.9], [0.36, 2.06, 37.39], [0.35, 13.31, 37.22], [2.34, 15.96, 37.03], [2.34, 1.18, 36.54], [0.36, 2.52, 35.12], [2.35, 13.29, 34.62], [0.35, 16.01, 34.45], [2.34, 1.62, 34.26], [2.34, 3.88, 33.76], [2.31, 13.73, 32.32], [2.24, 15.94, 31.75], [0.38, 1.7, 31.64], [2.37, 4.21, 31.54], [0.3, 15.04, 30.93], [2.2, 16.28, 29.48], [2.13, 1.45, 28.74], [0.53, 4.44, 28.66], [0.37, 15.42, 28.58], [0.2, 0.49, 28.18], [0.24, 6.17, 48.91], [0.24, 8.33, 48.39], [2.35, 10.92, 48.1], [1.96, 5.27, 48.05], [2.25, 7.48, 47.6], [0.31, 8.71, 46.2], [0.3, 10.98, 45.84], [0.49, 5.21, 45.57], [2.26, 7.89, 45.26], [2.33, 10.07, 44.81], [0.36, 11.45, 43.44], [2.35, 5.17, 42.94], [0.35, 7.89, 42.77], [2.34, 10.55, 42.58], [2.34, 12.82, 42.08], [2.34, 5.63, 40.67], [2.35, 7.87, 40.17], [0.35, 10.6, 39.99], [0.36, 4.73, 39.81], [0.36, 7.0, 39.31], [2.34, 8.34, 37.9], [2.35, 10.58, 37.39], [2.34, 4.78, 37.22], [0.36, 7.43, 37.03], [0.36, 9.7, 36.54], [2.34, 11.04, 35.12], [0.36, 4.76, 34.62], [2.34, 7.49, 34.45], [0.36, 10.14, 34.26], [0.36, 12.41, 33.76], [0.4, 5.17, 32.34], [0.46, 7.44, 31.73], [2.31, 10.32, 31.77], [0.32, 12.75, 31.57], [2.41, 6.51, 31.06], [0.62, 8.01, 29.48], [2.01, 9.99, 28.85], [0.21, 11.96, 28.56], [2.22, 6.57, 28.72], [1.99, 9.93, 26.58]], "relaxed_positions_A": [[1.98, 1.42, 7.09], [0.0, 0.01, 8.15], [2.0, 2.63, 8.33], [3.97, 3.01, 8.25], [1.99, 1.51, 9.75], [1.98, 4.43, 9.64], [0.0, 2.85, 11.13], [1.99, 5.6, 11.08], [3.97, 0.06, 11.08], [1.99, 4.35, 12.5], [1.99, 1.51, 12.54], [0.0, 0.01, 13.94], [1.99, 2.78, 13.94], [0.0, 2.92, 13.94], [1.99, 1.51, 15.33], [1.99, 4.35, 15.38], [0.0, 2.85, 16.77], [1.99, 5.62, 16.77], [0.0, 0.08, 16.77], [1.99, 4.35, 18.17], [1.99, 1.51, 18.21], [0.0, 0.01, 19.61], [1.99, 2.78, 19.61], [0.0, 2.92, 19.61], [2.0, 1.45, 21.02], [2.0, 4.27, 21.03], [3.96, 2.93, 22.38], [1.94, 5.73, 22.49], [0.05, 0.06, 22.47], [2.04, 4.36, 23.91], [2.02, 1.48, 23.85], [0.02, 0.1, 25.46], [1.94, 2.77, 25.09], [0.08, 2.99, 25.17], [2.11, 1.7, 26.59], [1.98, 7.1, 7.09], [0.0, 5.69, 8.15], [2.0, 8.31, 8.33], [3.97, 8.7, 8.25], [1.99, 7.2, 9.75], [1.98, 10.12, 9.64], [0.0, 8.54, 11.13], [1.99, 11.28, 11.08], [3.97, 5.75, 11.08], [1.99, 10.04, 12.5], [1.99, 7.2, 12.54], [0.0, 5.69, 13.94], [1.99, 8.47, 13.94], [0.0, 8.6, 13.94], [1.99, 7.2, 15.33], [1.99, 10.04, 15.38], [0.0, 8.53, 16.77], [1.99, 11.31, 16.77], [0.0, 5.76, 16.77], [1.99, 10.04, 18.17], [1.99, 7.2, 18.21], [0.0, 5.69, 19.61], [1.99, 8.47, 19.61], [0.0, 8.6, 19.61], [2.0, 7.17, 20.98], [1.98, 10.05, 21.04], [3.96, 8.54, 22.44], [1.97, 11.3, 22.48], [0.04, 5.71, 22.42], [1.99, 10.03, 23.81], [2.0, 7.1, 23.75], [3.97, 5.77, 25.29], [1.9, 8.53, 25.39], [0.03, 8.54, 25.14], [1.96, 7.07, 26.49], [1.98, 12.78, 7.09], [0.0, 11.37, 8.15], [2.0, 13.99, 8.33], [3.97, 14.38, 8.25], [1.99, 12.88, 9.75], [1.98, 15.8, 9.64], [0.0, 14.22, 11.13], [1.99, 16.97, 11.08], [3.97, 11.43, 11.08], [1.99, 15.72, 12.5], [1.99, 12.88, 12.54], [0.0, 11.37, 13.94], [1.99, 14.15, 13.94], [0.0, 14.29, 13.94], [1.99, 12.88, 15.33], [1.99, 15.72, 15.38], [0.0, 14.22, 16.77], [1.99, 16.99, 16.77], [0.0, 11.44, 16.77], [1.99, 15.72, 18.17], [1.99, 12.88, 18.21], [0.0, 11.37, 19.61], [1.99, 14.15, 19.61], [0.0, 14.29, 19.61], [1.98, 12.92, 21.01], [2.0, 15.72, 21.08], [3.97, 14.18, 22.45], [1.9, 0.0, 22.37], [-0.01, 11.45, 22.45], [2.0, 15.73, 23.9], [1.95, 12.82, 24.0], [3.95, 11.34, 25.3], [2.06, 14.41, 25.17], [3.92, 14.2, 25.28], [1.92, 15.4, 26.74], [2.23, 14.68, 48.93], [2.23, 16.84, 48.41], [0.37, 2.39, 48.12], [3.94, 13.78, 48.07], [0.27, 16.0, 47.62], [2.3, 0.17, 46.22], [2.29, 2.45, 45.86], [2.48, 13.73, 45.6], [0.28, 16.41, 45.28], [0.34, 1.53, 44.83], [2.34, 2.92, 43.46], [0.36, 13.69, 42.96], [2.34, 16.41, 42.79], [0.36, 2.02, 42.6], [0.36, 4.28, 42.1], [0.36, 14.15, 40.69], [0.36, 16.39, 40.19], [2.34, 2.07, 40.01], [2.35, 13.25, 39.83], [2.35, 15.51, 39.33], [0.36, 16.86, 37.92], [0.36, 2.05, 37.41], [0.36, 13.3, 37.24], [2.35, 15.95, 37.06], [2.35, 1.17, 36.56], [0.36, 2.51, 35.14], [2.35, 13.28, 34.64], [0.36, 16.0, 34.47], [2.35, 1.61, 34.28], [2.35, 3.88, 33.78], [2.32, 13.72, 32.33], [2.24, 15.92, 31.76], [0.38, 1.71, 31.67], [2.36, 4.19, 31.57], [0.31, 15.05, 30.94], [2.21, 16.26, 29.48], [2.15, 1.43, 28.74], [0.51, 4.46, 28.64], [0.37, 15.41, 28.59], [0.2, 0.48, 28.18], [0.24, 6.16, 48.93], [0.24, 8.32, 48.41], [2.35, 10.92, 48.12], [1.96, 5.26, 48.07], [2.25, 7.47, 47.62], [0.31, 8.7, 46.22], [0.31, 10.97, 45.86], [0.5, 5.2, 45.6], [2.27, 7.88, 45.28], [2.33, 10.06, 44.83], [0.36, 11.44, 43.46], [2.35, 5.16, 42.96], [0.36, 7.89, 42.79], [2.35, 10.54, 42.6], [2.35, 12.81, 42.1], [2.34, 5.62, 40.69], [2.35, 7.87, 40.19], [0.36, 10.59, 40.01], [0.36, 4.72, 39.83], [0.36, 6.99, 39.33], [2.34, 8.33, 37.92], [2.35, 10.57, 37.41], [2.34, 4.77, 37.24], [0.36, 7.43, 37.06], [0.36, 9.69, 36.56], [2.34, 11.04, 35.14], [0.36, 4.75, 34.64], [2.34, 7.48, 34.47], [0.36, 10.13, 34.28], [0.36, 12.4, 33.78], [0.4, 5.17, 32.35], [0.45, 7.41, 31.73], [2.32, 10.33, 31.77], [0.31, 12.73, 31.59], [2.4, 6.5, 31.06], [0.58, 7.98, 29.5], [1.98, 10.01, 28.84], [0.12, 11.98, 28.55], [2.25, 6.6, 28.73], [1.99, 9.93, 26.58]], "largest_force_eV_per_A": 0.02}, "notes_on_the_results": {"warnings": ["BaTiO₃'s bare levels, and so the dipole, are those of its partly filled plane, and may be far from a real surface's. So may the line-up, where the crystals hardly bond.", "The joined cell has rearranged, moving an atom of O in BaTiO₃ by 2.5 Å and an atom of Se in Bi₂O₂Se by 2.0 Å, and another search could end elsewhere.", "The crystals have begun to react or mix, and the values include that. These atoms have lost at least half of their shortest bonds to their own crystal, and are bonded to the other: 1 O of Bi₂O₂Se (from Bi to Ti).", "The comparison with measurements had no search of the whole zone, and took every spin–orbit shift from r²SCAN, so it doesn't test how the edges of Bi₂O₂Se are found here."]}, "run_times": ["structure search with the learned potential PET-MAD and D3 (185 atoms): 779 s on 16 vCPUs (AMD EPYC).", "r²SCAN+rVV10 potentials and edges of a bulk crystal in our DFT code, 2 runs (5 atoms): 5 to 17 s each on 16 vCPUs (AMD EPYC, Intel Xeon).", "HSE06 band edges of a bulk crystal in our DFT code, 2 runs (5 atoms): 6 to 19 s each on 16 vCPUs (AMD EPYC, Intel Xeon).", "r²SCAN+rVV10 relaxation of a slab in our DFT code, 3 runs (80 to 185 atoms): 159 to 1,328 s each on 16 vCPUs (AMD EPYC, Intel Xeon).", "r²SCAN+rVV10 single point of a slab in our DFT code, 3 runs (80 to 185 atoms): 65 to 380 s each on 16 vCPUs (AMD EPYC).", "HSE06 band edges of BaTiO₃, at listed points and over the zone, in our DFT code (5 atoms): 12 s on 16 vCPUs (Intel Xeon).", "HSE06 band edges of Bi₂O₂Se, at listed points and over the zone, in our DFT code (5 atoms): 14 s on 16 vCPUs (AMD EPYC).", "HSE06 band edges of Bi₂O₂Se over the zone, without and with spin–orbit coupling, each started from r²SCAN, in our DFT code (5 atoms): 34 s on 16 vCPUs (Intel Xeon)."]}